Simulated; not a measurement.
{"property": "how strain changes a point defect's energies", "host": "zircon-type ZrSiO4", "formula": "ZrSiO4", "defect": "P on a site of Si paired with a vacancy of Zr", "symbol": "P_Si–v_Zr", "method": "Plane-wave PAW DFT, in a supercell of 180 sites with one k-point away from Γ, Gaussian smearing of 0.01 eV and no symmetry, at 0 K and without vibrations, dispersion or spin–orbit coupling. Each charge starts from its own lowest site, structure and spin, which a search of many sites, rebonded shapes and random moves had found in r²SCAN and HSE06, without strain and with an older build. HSE06 relaxed the atoms to 0.005 eV/Å without strain, and to 0.01 at each strain of the series. DD-r²SCAN and r²SCAN each moved the atoms again, without strain. Each method has its own lattice and elastic constants, and its cutoff's middle is 510 eV in HSE06, 570 eV in DD-r²SCAN and 570 eV in r²SCAN. DD-r²SCAN is a dielectric-dependent global hybrid on r²SCAN, whose 25.7% of exact exchange is the inverse of r²SCAN's optical permittivity. Each relaxed cell was searched for lower electronic states. A strained one starts from the unstrained structure and magnetic order, so another form may come lower under strain. Dipoles come from the stress less the perfect supercell's, averaged over the defect's own symmetry. Charged formation energies have Kumagai and Oba's correction, with r²SCAN's static permittivity and its slope in the strain. Their dipoles take the band edge's own slope, in place of the program's estimated offset.", "known_error": "Against measurements, and as a share of their mean size, HSE06 missed the volumes of 12 dopants in Si, Ge, GaAs and diamond by 20% on average, the pressure shifts of 16 levels in Si, Ge, GaAs and InP by 19%, and the traceless dipoles of 6 defects in Si and diamond by 26%, with every clear sign right. Most of those levels' shifts are largely the band's own. No other host was checked, and so no oxide or nitride.", "definitions": "Strain and stress are positive in tension. The conventional cell's a lies along x and its b in the plane of x and y, and tensors are listed as xx, yy, zz, yz, xz and xy. The elastic dipole is minus the formation energy's slope in the strain, with the atoms' chemical potentials fixed. The relaxation volume is that energy's slope in the pressure, where 1 Å³ is 6.24 meV/GPa. It's the crystal's change of volume at a fixed number of sites. An atom's listed neighbours are only its nearest, and may leave out bonds that are over about a tenth longer. So these volumes and the series leave out the new site that a vacancy's atom may take elsewhere, which its formation volume and enthalpy would include. A charged defect's values depend on where its electrons go, and have the Fermi level tied to the valence band's top unless they name the conduction band. Where a strain splits either edge, dipoles and slopes take its mean, while the series takes the highest valence state and the lowest conduction one. Under biaxial strain the crystal is a film on the named plane with a free face, and under uniaxial stress a bar along the named direction with free sides, both by linear elasticity. Slopes are for the printed orientation under each equivalent plane or direction. The series takes at each sign the one that lowers the energy most, as if the defect could turn. Each charge is oriented and turned by itself, so the difference of two charges' printed slopes needn't be a level's. The values hold only for the printed form and its copies under the host's symmetry. Any form on an unlike site or along an unlike bond wasn't strained, though it can lie close in energy and have slopes of the other sign.", "notes": ["By the search it can also take the charge +1 and +2, at which it wasn't strained."], "host_crystal": {"space_group": "I4_1/amd", "a_b_c_Å": {"HSE06": [6.616, 6.616, 5.966], "DD-r²SCAN": [6.585, 6.585, 5.952], "r²SCAN": [6.623, 6.623, 5.988]}, "volume_per_atom_Å3": {"HSE06": 10.88, "DD-r²SCAN": 10.75, "r²SCAN": 10.94}, "bulk_modulus_GPa": {"HSE06": 223, "DD-r²SCAN": 238, "r²SCAN": 223}, "elastic_constants_in_HSE06_GPa": {"C11": 415, "C12": 65, "C13": 156, "C33": 491, "C44": 111, "C66": 50}, "band_gap_eV": {"HSE06": 6.49, "DD-r²SCAN": 7.79, "r²SCAN": 5.24}, "gap_under_pressure_meV_per_GPa": {"HSE06": 27.5, "DD-r²SCAN": 26.8, "r²SCAN": 27.6}, "dipole_to_add_per_unit_charge_for_the_conduction_band_in_HSE06_eV": [6.3, 6.3, 5.6, 0.0, 0.0, 0.0]}, "states": [{"charge": -1, "net_spin_μB": 0, "structure_in_HSE06": {"point_group_within_0.1_Å": "1", "in_words": "One P has 4 O at 1.49 to 1.57 Å, and lies on a site of Si, which in the perfect crystal has 4 neighbours at a mean 1.62 Å. A site of Zr, which in the perfect crystal has 8 neighbours at a mean 2.20 Å, is empty, with 1 O at 1.89 Å, 4 O at 2.21 to 2.27 Å and 3 O at 2.48 to 2.63 Å from its middle. The host's other largest moves are O by 0.89 Å, O by 0.65 Å, O by 0.45 Å and O by 0.37 Å.", "nearest_atoms_Å": ["P 0.00 -0.01 -1.49", "O 0.00 1.24 -0.68", "O 0.00 -1.26 -0.63", "O 1.18 -0.04 -2.53", "O -1.17 -0.03 -2.53", "O -0.39 -1.54 2.50", "O -0.03 2.19 1.84", "O -2.23 0.02 1.16", "O -1.03 -0.61 3.39", "O 2.23 -0.01 1.11", "O 1.46 0.05 3.67", "O -0.01 -4.07 1.85"]}, "Bader_charges_and_volumes_in_HSE06": "P +3.90 e and 2.7 Å³; the perfect host's O -1.53 e and 13.3 Å³; the perfect host's Si +3.30 e and 2.8 Å³; the perfect host's Zr +2.81 e and 9.5 Å³", "elastic_dipole_eV": {"HSE06": [13.4, -2.2, 7.6, -1.3, 0.7, 2.2], "DD-r²SCAN": [11.6, -4.6, 6.5, -1.8, 0.6, 2.3], "r²SCAN": [11.1, -4.2, 6.1, -1.6, 0.7, 2.3]}, "relaxation_volume_Å3": {"HSE06": 4.3, "DD-r²SCAN": 2.8, "r²SCAN": 2.9}, "relaxation_volume_with_the_Fermi_level_at_the_conduction_band_Å3": {"HSE06": -0.1, "DD-r²SCAN": -1.5, "r²SCAN": -1.6}, "slopes_of_the_formation_energy": {"meV_per_%_of_biaxial_strain": {"(0 0 1)": {"HSE06": -63, "DD-r²SCAN": -28, "r²SCAN": -29}}, "meV_per_%_of_strain_under_uniaxial_stress": {"[1 0 0]": {"HSE06": -112, "DD-r²SCAN": -98, "r²SCAN": -94}, "[0 1 0]": {"HSE06": 51, "DD-r²SCAN": 71, "r²SCAN": 66}}}}, {"charge": -3, "net_spin_μB": 0, "structure_in_HSE06": {"point_group_within_0.1_Å": "mm2", "in_words": "One P has 4 O at 1.49 to 1.57 Å, and lies on a site of Si, which in the perfect crystal has 4 neighbours at a mean 1.62 Å. A site of Zr, which in the perfect crystal has 8 neighbours at a mean 2.20 Å, is empty, with 4 O at 2.23 to 2.24 Å and 4 O at 2.52 to 2.53 Å from its middle.", "nearest_atoms_Å": ["P 0.00 0.00 -1.50", "O -1.25 0.00 -0.69", "O 1.25 0.00 -0.69", "O 0.00 -1.18 -2.54", "O 0.00 1.18 -2.54", "O -2.20 0.01 1.84", "O 2.20 -0.01 1.84", "O 0.00 2.21 1.11", "O 0.00 -2.21 1.11", "O 0.00 1.34 3.64", "O 0.00 -1.34 3.64"]}, "Bader_charges_and_volumes_in_HSE06": "P +3.90 e and 2.7 Å³", "elastic_dipole_eV": {"HSE06": [10.4, 14.4, 14.3, 0.0, 0.0, 0.0], "DD-r²SCAN": [9.1, 13.1, 14.3, 0.0, 0.0, 0.0], "r²SCAN": [8.7, 12.5, 13.5, 0.0, 0.0, 0.0]}, "relaxation_volume_Å3": {"HSE06": 9.2, "DD-r²SCAN": 7.9, "r²SCAN": 8.0}, "relaxation_volume_with_the_Fermi_level_at_the_conduction_band_Å3": {"HSE06": -4.0, "DD-r²SCAN": -5.0, "r²SCAN": -5.2}, "slopes_of_the_formation_energy": {"meV_per_%_of_biaxial_strain": {"(0 0 1)": {"HSE06": -158, "DD-r²SCAN": -132, "r²SCAN": -125}}, "meV_per_%_of_strain_under_uniaxial_stress": {"[1 0 0]": {"HSE06": -55, "DD-r²SCAN": -41, "r²SCAN": -40}, "[0 1 0]": {"HSE06": -96, "DD-r²SCAN": -84, "r²SCAN": -79}}}}], "levels": [{"transition": "(-1/-3)", "above_the_valence_band_eV": {"HSE06": 1.82, "DD-r²SCAN": 2.41, "r²SCAN": 0.9}, "growth_of_its_distance_from_the_valence_band_meV_per_GPa": {"HSE06": 15, "DD-r²SCAN": 16, "r²SCAN": 16}, "growth_of_its_distance_from_the_conduction_band_meV_per_GPa": {"HSE06": 12, "DD-r²SCAN": 11, "r²SCAN": 11}}], "agreement_of_the_methods": "Each of the defect's volumes and slopes has 3 methods. Of the 12 that aren't close to zero, they agree on every sign, and their range is a median 22% of the largest size. They agree on the order of the charges' volumes.", "series_in_HSE06": {"hydrostatic_pressure": {"volume_change_%": [-1.5, 0.0, 1.5], "pressure_GPa": [3.49, 0.0, -3.21], "band_gap_eV": [6.585, 6.493, 6.4], "charge_-1": {"change_in_formation_energy_meV": [58, 0, -115], "mean_distance_from_P_to_its_4_nearest_O_Å": [1.531, 1.535, 1.539], "mean_distance_from_an_empty_site_of_Zr_to_its_neighbours_Å": [2.284, 2.308, 2.333]}, "charge_-3": {"change_in_formation_energy_meV": [169, 0, -213], "mean_distance_from_P_to_its_4_nearest_O_Å": [1.528, 1.532, 1.536], "mean_distance_from_an_empty_site_of_Zr_to_its_neighbours_Å": [2.356, 2.381, 2.407]}, "(-1/-3)_above_the_valence_band_eV": [1.874, 1.819, 1.77]}, "biaxial_strain_on_(0 0 1)": {"strain_%": [-2.0, -1.0, 0.0, 1.0, 2.0], "stress_GPa": [-8.5, -4.03, 0.0, 3.61, 6.8], "volume_change_per_unit_strain": 1.37, "band_gap_eV": [6.677, 6.583, 6.493, 6.401, 6.307], "rise_of_the_valence_top_beyond_its_mean_slope_meV": [0, 2, 0, 2, 7], "charge_-1": {"change_in_formation_energy_meV": [-50, 15, 0, -100, -279], "mean_distance_from_P_to_its_4_nearest_O_Å": [1.525, 1.53, 1.535, 1.539, 1.542], "mean_distance_from_an_empty_site_of_Zr_to_its_neighbours_Å": [2.279, 2.294, 2.308, 2.322, 2.335]}, "charge_-3": {"change_in_formation_energy_meV": [165, 112, 0, -187, -431], "mean_distance_from_P_to_its_4_nearest_O_Å": [1.523, 1.527, 1.532, 1.536, 1.539], "mean_distance_from_an_empty_site_of_Zr_to_its_neighbours_Å": [2.345, 2.363, 2.381, 2.399, 2.416]}, "(-1/-3)_above_the_valence_band_eV": [1.926, 1.867, 1.819, 1.775, 1.743]}, "uniaxial_stress_along_[1 0 0]_unless_another_is_named": {"strain_%": [-1.0, 0.0, 1.0], "stress_GPa": [-3.79, 0.0, 3.49], "volume_change_per_unit_strain": 0.65, "band_gap_eV": [6.536, 6.493, 6.449], "charge_-1": {"direction": ["[0 1 0]", null, "[1 0 0]"], "change_in_formation_energy_meV": [-72, 0, -130], "mean_distance_from_P_to_its_4_nearest_O_Å": [1.532, 1.535, 1.536], "mean_distance_from_an_empty_site_of_Zr_to_its_neighbours_Å": [2.304, 2.308, 2.317]}, "charge_-3": {"direction": ["[1 0 0]", null, "[0 1 0]"], "change_in_formation_energy_meV": [34, 0, -111], "mean_distance_from_P_to_its_4_nearest_O_Å": [1.529, 1.532, 1.533], "mean_distance_from_an_empty_site_of_Zr_to_its_neighbours_Å": [2.373, 2.381, 2.39]}, "(-1/-3)_above_the_valence_band_eV": [1.872, 1.819, 1.828]}}, "run_times": ["HSE06 relaxation and search for lower states of the perfect supercell, in the DFT code (180 atoms): 40 s on one H100.", "HSE06 relaxation and search for lower states, in the DFT code, 2 runs (179 atoms): 38 s each on one H100.", "HSE06 relaxations and searches for lower states under strain of the perfect supercell, in the DFT code, 4 runs (180 atoms): 57 to 122 s each on one H200.", "HSE06 relaxations and searches for lower states under strain, in the DFT code, 2 runs (179 atoms): 246 to 256 s each on one H100.", "DD-r²SCAN relaxation and search for lower states of the perfect supercell, in the DFT code (180 atoms): 60 s on one H100.", "DD-r²SCAN relaxation and search for lower states, in the DFT code, 2 runs (179 atoms): 52 to 54 s each on one H100.", "r²SCAN relaxation and search for lower states of the perfect supercell, in the DFT code (180 atoms): 416 s on 8 vCPUs (AMD EPYC).", "r²SCAN relaxation and search for lower states, in the DFT code, 2 runs (179 atoms): 374 to 446 s each on 8 vCPUs (AMD EPYC 9755)."]}